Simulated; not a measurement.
{"series": "On the (111) face of a fluorite difluoride, a metal atom takes 2 py", "what_changes": "the compound", "about": "These values are gathered from the members' own records, and the series may have further members that aren't given here. A pair of members is compared in the methods that have both. The methods disagree on it if two put it in opposite orders, each by more than any stated margin, and it's otherwise too close to tell if one is within that margin. Signs are counted likewise. A percentage is null where the mean size is within the margin. Agreement between methods doesn't show that they're right.", "quantities": [{"quantity": "the energy to take up the last ligand, in eV", "methods_and_checks": ["A model of a step in thermal atomic layer etching. Materials and reagents are varied systematically, so this pair needn't be a known or workable etch. Each value is the energy of its equation's right side less the left, so a large positive one is a very unfavourable step. What isn't in square brackets is a gas. Each gas is the one written molecule, though some would condense or form dimers, as those of Al and Ga do strongly. Plane-wave PAW DFT, with no zero-point terms. Learned potentials proposed the structures, r²SCAN+rVV10 converged them, and any other method is a single point on those. RPBE has no dispersion term, so can put a state that dispersion binds, as it does a large adsorbed molecule, far too high. This sort of step hasn't been checked against measurements on surfaces. With two or more ligands on the atom, one search alone can miss a far lower form. "], "members": [{"member": "BaF₂", "note": "[Ba with 1 py] + pyridine → [Ba with 2 py]. py is pyridine.", "r²SCAN+rVV10": -0.52, "HSE06-D3(BJ)": -0.55, "rev-vdW-DF2": -0.41, "RPBE": 0.28, "ωB97M-V": -0.53}, {"member": "CaF₂", "note": "One of its states wasn't found as a sound minimum, though it may have one."}, {"member": "CdF₂", "note": "One of its states wasn't found as a sound minimum, though it may have one."}, {"member": "PbF₂", "note": "[Pb with 1 py] + pyridine → [Pb with 2 py]. With 2 py, 1 of the surface's own F has gone to a new site, and that state's energy includes this, on which the methods can differ much. py is pyridine. By a learned potential, the surface with 2 py on its Pb atom is metastable by about 0.2 eV. The whole face can rebuild to a lower form. Its own record lists a doubt.", "r²SCAN+rVV10": -0.77, "HSE06-D3(BJ)": -0.48, "rev-vdW-DF2": -0.16, "RPBE": 1.34, "ωB97M-V": -0.8}, {"member": "SrF₂", "note": "[Sr with 1 py] + pyridine → [Sr with 2 py]. py is pyridine. By a learned potential, the surface with 2 py on its Sr atom is metastable by about 0.4 eV. Its own record lists a doubt.", "r²SCAN+rVV10": -0.38, "HSE06-D3(BJ)": -0.39, "rev-vdW-DF2": -0.23, "RPBE": 0.65, "ωB97M-V": -0.38}], "agreement": {"margin": 0.03, "all methods but RPBE": {"on_each_member's_sign": {"agree": 3, "disagree": 0}, "on_each_pair's_order": {"agree": 1, "disagree": 2}}, "all methods": {"on_each_member's_sign": {"agree": 0, "disagree": 3}, "on_each_pair's_order": {"agree": 1, "disagree": 2}}, "HSE06-D3(BJ) against r²SCAN+rVV10": {"on_each_member's_sign": {"agree": 3, "disagree": 0}, "on_each_pair's_order": {"agree": 2, "disagree": 1}, "mean_difference": 0.0833, "mean_absolute_difference_as_percent_of_the_mean_size": 19.8, "mean_absolute_difference_in_changes_between_members_as_percent_of_their_mean_size": 82.1}, "rev-vdW-DF2 against r²SCAN+rVV10": {"on_each_member's_sign": {"agree": 3, "disagree": 0}, "on_each_pair's_order": {"agree": 1, "disagree": 2}, "mean_difference": 0.29, "mean_absolute_difference_as_percent_of_the_mean_size": 52.1, "mean_absolute_difference_in_changes_between_members_as_percent_of_their_mean_size": 128.2}, "ωB97M-V against r²SCAN+rVV10": {"on_each_member's_sign": {"agree": 3, "disagree": 0}, "on_each_pair's_order": {"agree": 3, "disagree": 0}, "mean_difference": -0.0133, "mean_absolute_difference_as_percent_of_the_mean_size": 2.4, "mean_absolute_difference_in_changes_between_members_as_percent_of_their_mean_size": 7.7}, "RPBE against r²SCAN+rVV10": {"on_each_member's_sign": {"agree": 0, "disagree": 3}, "on_each_pair's_order": {"agree": 1, "disagree": 2}, "mean_difference": 1.31, "mean_absolute_difference_as_percent_of_the_mean_size": 235.9, "mean_absolute_difference_in_changes_between_members_as_percent_of_their_mean_size": 335.9}}}, {"quantity": "the energy for the atom to leave with its ligands, in eV", "methods_and_checks": ["A model of a step in thermal atomic layer etching. Materials and reagents are varied systematically, so this pair needn't be a known or workable etch. Each value is the energy of its equation's right side less the left, so a large positive one is a very unfavourable step. What isn't in square brackets is a gas. Each gas is the one written molecule, though some would condense or form dimers, as those of Al and Ga do strongly. Plane-wave PAW DFT, with no zero-point terms. Learned potentials proposed the structures, r²SCAN+rVV10 converged them, and any other method is a single point on those. RPBE has no dispersion term, so can put a state that dispersion binds, as it does a large adsorbed molecule, far too high. This sort of step hasn't been checked against measurements on surfaces. With two or more ligands on the atom, one search alone can miss a far lower form. "], "members": [{"member": "BaF₂", "note": "[Ba with 2 py] → [vacancy] + BaF₂(py)₂.", "r²SCAN+rVV10": 5.62, "HSE06-D3(BJ)": 5.65, "rev-vdW-DF2": 5.04, "RPBE": 3.2, "ωB97M-V": 5.81}, {"member": "CaF₂", "note": "One of its states wasn't found as a sound minimum, though it may have one."}, {"member": "CdF₂", "note": "One of its states wasn't found as a sound minimum, though it may have one."}, {"member": "PbF₂", "note": "[Pb with 2 py] → [vacancy] + PbF₂(py)₂. With 2 py, 1 of the surface's own F has gone to a new site, and that state's energy includes this, on which the methods can differ much. By a learned potential, the surface with 2 py on its Pb atom is metastable by about 0.2 eV. The whole face can rebuild to a lower form. Its own record lists a doubt.", "r²SCAN+rVV10": 2.63, "HSE06-D3(BJ)": 2.87, "rev-vdW-DF2": 2.59, "RPBE": 0.66, "ωB97M-V": 2.79}, {"member": "SrF₂", "note": "[Sr with 2 py] → [vacancy] + SrF₂(py)₂. By a learned potential, the surface with 2 py on its Sr atom is metastable by about 0.4 eV. Its own record lists a doubt.", "r²SCAN+rVV10": 5.97, "HSE06-D3(BJ)": 5.9, "rev-vdW-DF2": 5.27, "RPBE": 3.2, "ωB97M-V": 6.02}], "agreement": {"margin": 0.03, "all methods but RPBE": {"on_each_member's_sign": {"agree": 3, "disagree": 0}, "on_each_pair's_order": {"agree": 3, "disagree": 0}}, "all methods": {"on_each_member's_sign": {"agree": 3, "disagree": 0}, "on_each_pair's_order": {"agree": 2, "disagree": 0, "too_close_to_tell": 1}}, "HSE06-D3(BJ) against r²SCAN+rVV10": {"on_each_member's_sign": {"agree": 3, "disagree": 0}, "on_each_pair's_order": {"agree": 3, "disagree": 0}, "mean_difference": 0.0667, "mean_absolute_difference_as_percent_of_the_mean_size": 2.4, "mean_absolute_difference_in_changes_between_members_as_percent_of_their_mean_size": 9.3}, "rev-vdW-DF2 against r²SCAN+rVV10": {"on_each_member's_sign": {"agree": 3, "disagree": 0}, "on_each_pair's_order": {"agree": 3, "disagree": 0}, "mean_difference": -0.44, "mean_absolute_difference_as_percent_of_the_mean_size": 9.3, "mean_absolute_difference_in_changes_between_members_as_percent_of_their_mean_size": 19.8}, "ωB97M-V against r²SCAN+rVV10": {"on_each_member's_sign": {"agree": 3, "disagree": 0}, "on_each_pair's_order": {"agree": 3, "disagree": 0}, "mean_difference": 0.133, "mean_absolute_difference_as_percent_of_the_mean_size": 2.8, "mean_absolute_difference_in_changes_between_members_as_percent_of_their_mean_size": 4.2}, "RPBE against r²SCAN+rVV10": {"on_each_member's_sign": {"agree": 3, "disagree": 0}, "on_each_pair's_order": {"agree": 2, "disagree": 0, "too_close_to_tell": 1}, "mean_difference": -2.39, "mean_absolute_difference_as_percent_of_the_mean_size": 50.4, "mean_absolute_difference_in_changes_between_members_as_percent_of_their_mean_size": 24.0}}}, {"quantity": "the energy of the whole removal from this site, in eV", "methods_and_checks": ["A model of a step in thermal atomic layer etching. Materials and reagents are varied systematically, so this pair needn't be a known or workable etch. Each value is the energy of its equation's right side less the left, so a large positive one is a very unfavourable step. What isn't in square brackets is a gas. Each gas is the one written molecule, though some would condense or form dimers, as those of Al and Ga do strongly. Plane-wave PAW DFT, with no zero-point terms. Learned potentials proposed the structures, r²SCAN+rVV10 converged them, and any other method is a single point on those. RPBE has no dispersion term, so can put a state that dispersion binds, as it does a large adsorbed molecule, far too high. This sort of step hasn't been checked against measurements on surfaces. With two or more ligands on the atom, one search alone can miss a far lower form. "], "members": [{"member": "BaF₂", "note": "[surface] + 2 pyridine → [vacancy] + BaF₂(py)₂.", "r²SCAN+rVV10": 4.54, "HSE06-D3(BJ)": 4.48, "rev-vdW-DF2": 4.16, "RPBE": 3.59, "ωB97M-V": 4.7}, {"member": "CaF₂", "note": "[surface] + 2 pyridine → [vacancy] + CaF₂(py)₂.", "r²SCAN+rVV10": 4.5, "HSE06-D3(BJ)": 4.42, "rev-vdW-DF2": 4.0, "RPBE": 3.28, "ωB97M-V": 4.59}, {"member": "CdF₂", "note": "[surface] + 2 pyridine → [vacancy] + CdF₂(py)₂.", "r²SCAN+rVV10": 2.87, "HSE06-D3(BJ)": 2.43, "rev-vdW-DF2": 2.13, "RPBE": 1.31, "ωB97M-V": 2.86}, {"member": "PbF₂", "note": "[surface] + 2 pyridine → [vacancy] + PbF₂(py)₂. The whole face can rebuild to a lower form. Its own record lists a doubt.", "r²SCAN+rVV10": 1.22, "HSE06-D3(BJ)": 1.72, "rev-vdW-DF2": 1.89, "RPBE": 2.12, "ωB97M-V": 1.37}, {"member": "SrF₂", "note": "[surface] + 2 pyridine → [vacancy] + SrF₂(py)₂. Its own record lists a doubt.", "r²SCAN+rVV10": 4.98, "HSE06-D3(BJ)": 4.82, "rev-vdW-DF2": 4.49, "RPBE": 3.7, "ωB97M-V": 5.03}], "agreement": {"margin": 0.03, "all methods but RPBE": {"on_each_member's_sign": {"agree": 5, "disagree": 0}, "on_each_pair's_order": {"agree": 10, "disagree": 0}}, "all methods": {"on_each_member's_sign": {"agree": 5, "disagree": 0}, "on_each_pair's_order": {"agree": 9, "disagree": 1}}, "HSE06-D3(BJ) against r²SCAN+rVV10": {"on_each_member's_sign": {"agree": 5, "disagree": 0}, "on_each_pair's_order": {"agree": 10, "disagree": 0}, "mean_difference": -0.048, "mean_absolute_difference_as_percent_of_the_mean_size": 6.8, "mean_absolute_difference_in_changes_between_members_as_percent_of_their_mean_size": 21.5}, "rev-vdW-DF2 against r²SCAN+rVV10": {"on_each_member's_sign": {"agree": 5, "disagree": 0}, "on_each_pair's_order": {"agree": 10, "disagree": 0}, "mean_difference": -0.288, "mean_absolute_difference_as_percent_of_the_mean_size": 15.4, "mean_absolute_difference_in_changes_between_members_as_percent_of_their_mean_size": 32.0}, "ωB97M-V against r²SCAN+rVV10": {"on_each_member's_sign": {"agree": 5, "disagree": 0}, "on_each_pair's_order": {"agree": 10, "disagree": 0}, "mean_difference": 0.088, "mean_absolute_difference_as_percent_of_the_mean_size": 2.5, "mean_absolute_difference_in_changes_between_members_as_percent_of_their_mean_size": 4.8}, "RPBE against r²SCAN+rVV10": {"on_each_member's_sign": {"agree": 5, "disagree": 0}, "on_each_pair's_order": {"agree": 9, "disagree": 1}, "mean_difference": -0.822, "mean_absolute_difference_as_percent_of_the_mean_size": 32.6, "mean_absolute_difference_in_changes_between_members_as_percent_of_their_mean_size": 57.1}}}, {"quantity": "the energy of the whole removal from the bulk crystal, in eV", "methods_and_checks": ["A model of a step in thermal atomic layer etching. Materials and reagents are varied systematically, so this pair needn't be a known or workable etch. Each value is the energy of its equation's right side less the left, so a large positive one is a very unfavourable step. What isn't in square brackets is a gas. Each gas is the one written molecule, though some would condense or form dimers, as those of Al and Ga do strongly. Plane-wave PAW DFT, with no zero-point terms. Learned potentials proposed the structures, r²SCAN+rVV10 converged them, and any other method is a single point on those. RPBE has no dispersion term, so can put a state that dispersion binds, as it does a large adsorbed molecule, far too high. This sort of step hasn't been checked against measurements on surfaces. With two or more ligands on the atom, one search alone can miss a far lower form. "], "members": [{"member": "BaF₂", "note": "[Ba's share of the crystal] + 2 pyridine → BaF₂(py)₂.", "r²SCAN+rVV10": 2.59, "HSE06-D3(BJ)": 2.63, "rev-vdW-DF2": 2.35, "RPBE": 2.08, "ωB97M-V": 2.66}, {"member": "CaF₂", "note": "[Ca's share of the crystal] + 2 pyridine → CaF₂(py)₂.", "r²SCAN+rVV10": 2.57, "HSE06-D3(BJ)": 2.53, "rev-vdW-DF2": 2.2, "RPBE": 1.73, "ωB97M-V": 2.53}, {"member": "CdF₂", "note": "[Cd's share of the crystal] + 2 pyridine → CdF₂(py)₂.", "r²SCAN+rVV10": 1.4, "HSE06-D3(BJ)": 1.16, "rev-vdW-DF2": 0.88, "RPBE": 0.41, "ωB97M-V": 1.34}, {"member": "PbF₂", "note": "[Pb's share of the crystal] + 2 pyridine → PbF₂(py)₂. Its own record lists a doubt.", "r²SCAN+rVV10": 0.95, "HSE06-D3(BJ)": 0.98, "rev-vdW-DF2": 0.86, "RPBE": 0.59, "ωB97M-V": 1.0}, {"member": "SrF₂", "note": "[Sr's share of the crystal] + 2 pyridine → SrF₂(py)₂. Its own record lists a doubt.", "r²SCAN+rVV10": 2.82, "HSE06-D3(BJ)": 2.76, "rev-vdW-DF2": 2.47, "RPBE": 1.94, "ωB97M-V": 2.79}], "agreement": {"margin": 0.03, "all methods but RPBE": {"on_each_member's_sign": {"agree": 5, "disagree": 0}, "on_each_pair's_order": {"agree": 8, "disagree": 0, "too_close_to_tell": 2}}, "all methods": {"on_each_member's_sign": {"agree": 5, "disagree": 0}, "on_each_pair's_order": {"agree": 7, "disagree": 2, "too_close_to_tell": 1}}, "HSE06-D3(BJ) against r²SCAN+rVV10": {"on_each_member's_sign": {"agree": 5, "disagree": 0}, "on_each_pair's_order": {"agree": 9, "disagree": 0, "too_close_to_tell": 1}, "mean_difference": -0.054, "mean_absolute_difference_as_percent_of_the_mean_size": 4.0, "mean_absolute_difference_in_changes_between_members_as_percent_of_their_mean_size": 13.2}, "rev-vdW-DF2 against r²SCAN+rVV10": {"on_each_member's_sign": {"agree": 5, "disagree": 0}, "on_each_pair's_order": {"agree": 8, "disagree": 0, "too_close_to_tell": 2}, "mean_difference": -0.314, "mean_absolute_difference_as_percent_of_the_mean_size": 15.2, "mean_absolute_difference_in_changes_between_members_as_percent_of_their_mean_size": 20.1}, "ωB97M-V against r²SCAN+rVV10": {"on_each_member's_sign": {"agree": 5, "disagree": 0}, "on_each_pair's_order": {"agree": 9, "disagree": 0, "too_close_to_tell": 1}, "mean_difference": -0.002, "mean_absolute_difference_as_percent_of_the_mean_size": 2.4, "mean_absolute_difference_in_changes_between_members_as_percent_of_their_mean_size": 7.1}, "RPBE against r²SCAN+rVV10": {"on_each_member's_sign": {"agree": 5, "disagree": 0}, "on_each_pair's_order": {"agree": 7, "disagree": 2, "too_close_to_tell": 1}, "mean_difference": -0.716, "mean_absolute_difference_as_percent_of_the_mean_size": 34.7, "mean_absolute_difference_in_changes_between_members_as_percent_of_their_mean_size": 33.1}}}]}